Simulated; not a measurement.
{"material": "amorphous Si₆₅Al₂₇Ti₈ oxide", "family": "silicate, aluminate and oxynitride glasses", "design": {"Al": 27, "Mg": 0, "Sr": 0, "La": 0, "Y": 0, "Sc": 0, "Ta": 0, "Ti": 8, "nitrogen": 0}, "nominal_atomic_percent": {"Si": 22.69, "Al": 9.42, "Ti": 2.79, "O": 65.1}, "method": "One small cell of this glass, which a learned potential quenched from the melt. r²SCAN in the DFT code relaxed the atoms without spin, in a cell whose volume the potential had set, and HSE06 was run on the result. A gap lies between a cell's highest filled and lowest empty levels at Γ, so tail and defect states count. The formation energy is from the elements' crystals and O₂ and N₂ molecules, with no correction. The quench is many orders of magnitude faster than any real melt's, and the glass has no hydrogen or pores, so a deposited film may be denser or lighter. This composition may crystallise or unmix when it is really melted.", "check_against_measurements": "None of these values has been checked against measurements.", "atoms_in_the_cell": {"Al": 8, "O": 52, "Si": 18, "Ti": 2}, "shows_crystalline_order": false, "formation_energy_ev_per_atom": -2.967, "r2scan_gap_ev": 3.054, "hse06_gap_ev": 4.428, "relaxation": {"converged": true, "steps": 9, "energy_change_ev": -0.1, "largest_force_left_ev_per_angstrom": 0.015}, "structure_from_the_learned_potential": {"cubic_cell_side_angstrom": 10.525, "positions_angstrom": {"Al": [[4.956, 4.205, 5.704], [0.878, 3.434, 1.653], [9.02, 2.555, 8.505], [1.327, 9.401, 9.156], [3.941, 1.157, 8.186], [6.082, 3.018, 3.07], [7.962, 5.368, 5.043], [6.421, 8.223, 1.642]], "O": [[9.754, 8.305, 0.119], [2.861, 0.299, 3.897], [8.014, 9.234, 4.684], [5.015, 1.617, 2.677], [3.902, 7.142, 4.438], [5.35, 4.651, 9.979], [8.783, 5.253, 6.544], [7.256, 10.256, 6.874], [5.797, 4.369, 2.049], [10.201, 2.22, 7.321], [10.089, 2.767, 2.577], [1.744, 8.626, 4.934], [9.189, 1.919, 4.903], [2.714, 6.946, 6.731], [5.654, 10.431, 4.74], [3.067, 5.331, 8.79], [7.774, 5.137, 0.538], [3.355, 4.27, 5.119], [5.36, 0.22, 8.632], [2.034, 7.831, 9.065], [8.952, 0.38, 1.019], [7.955, 3.998, 3.979], [1.486, 5.953, 4.619], [2.405, 0.406, 8.979], [6.335, 7.622, 3.439], [10.283, 9.405, 8.4], [5.946, 8.124, 5.927], [0.784, 0.582, 5.418], [0.417, 9.801, 3.035], [8.718, 2.728, 0.036], [7.715, 1.498, 8.622], [5.531, 9.658, 1.618], [3.692, 0.7, 0.65], [6.079, 5.614, 5.113], [1.167, 10.106, 0.344], [8.198, 8.507, 2.126], [8.851, 7.073, 8.495], [5.524, 2.841, 4.746], [1.495, 2.218, 0.549], [9.17, 4.396, 8.893], [5.155, 4.384, 7.384], [7.66, 2.101, 2.543], [5.893, 6.821, 0.862], [8.679, 6.687, 4.185], [1.945, 4.026, 2.872], [3.812, 2.736, 8.906], [10.487, 4.636, 0.711], [3.834, 1.217, 6.414], [7.698, 9.397, 9.255], [0.902, 3.326, 5.246], [0.602, 5.86, 7.899], [6.4, 1.316, 0.523]], "Si": [[5.461, 7.11, 4.77], [9.52, 5.738, 7.867], [1.918, 4.354, 4.436], [4.327, 4.253, 8.762], [9.074, 4.373, 0.073], [8.876, 2.735, 3.567], [1.447, 10.108, 4.308], [8.013, 8.011, 3.657], [7.916, 1.589, 0.958], [0.073, 2.008, 5.767], [6.943, 0.101, 8.414], [2.211, 0.886, 0.086], [2.411, 7.174, 5.169], [2.108, 6.489, 8.172], [6.691, 9.562, 5.587], [5.122, 0.648, 1.366], [9.112, 8.564, 9.145], [6.125, 5.245, 0.737]], "Ti": [[4.338, 1.139, 4.701], [10.063, 9.562, 1.428]]}}, "structure_relaxed_by_dft": {"cubic_cell_side_angstrom": 10.525, "positions_angstrom": {"Al": [[4.962, 4.198, 5.691], [0.898, 3.414, 1.649], [9.008, 2.557, 8.492], [1.336, 9.387, 9.145], [3.939, 1.172, 8.193], [6.001, 2.992, 3.025], [8.007, 5.425, 5.07], [6.417, 8.193, 1.652]], "O": [[9.749, 8.349, 0.11], [2.797, 0.337, 3.929], [7.941, 9.377, 4.599], [4.976, 1.587, 2.661], [3.91, 7.102, 4.464], [5.373, 4.627, 9.967], [8.809, 5.237, 6.578], [7.233, 10.277, 6.849], [5.789, 4.378, 2.046], [10.195, 2.214, 7.317], [10.111, 2.705, 2.56], [1.757, 8.602, 4.931], [9.155, 1.934, 4.903], [2.716, 6.922, 6.739], [5.525, 10.4, 4.768], [3.084, 5.327, 8.803], [7.79, 5.115, 0.553], [3.345, 4.203, 5.139], [5.348, 0.215, 8.624], [2.042, 7.823, 9.07], [8.934, 0.381, 1.056], [8.13, 4.125, 3.955], [1.493, 5.922, 4.619], [2.403, 0.394, 8.966], [6.333, 7.618, 3.434], [10.293, 9.406, 8.383], [5.996, 8.113, 5.906], [0.728, 0.537, 5.452], [0.405, 9.793, 3.046], [8.73, 2.707, 0.029], [7.694, 1.51, 8.592], [5.567, 9.651, 1.606], [3.7, 0.659, 0.619], [6.103, 5.606, 5.117], [1.163, 10.098, 0.338], [8.205, 8.474, 2.131], [8.872, 7.075, 8.516], [5.557, 2.846, 4.723], [1.511, 2.214, 0.517], [9.178, 4.382, 8.913], [5.151, 4.365, 7.372], [7.649, 2.178, 2.556], [5.904, 6.816, 0.822], [8.686, 6.831, 4.332], [1.967, 3.998, 2.865], [3.818, 2.734, 8.933], [10.5, 4.622, 0.715], [3.837, 1.282, 6.422], [7.704, 9.408, 9.219], [0.884, 3.281, 5.205], [0.621, 5.853, 7.917], [6.405, 1.334, 0.534]], "Si": [[5.471, 7.094, 4.767], [9.546, 5.737, 7.893], [1.916, 4.324, 4.434], [4.336, 4.25, 8.759], [9.09, 4.354, 0.086], [8.907, 2.784, 3.564], [1.421, 10.088, 4.332], [7.995, 8.072, 3.679], [7.918, 1.616, 0.993], [0.039, 1.989, 5.756], [6.929, 0.107, 8.394], [2.208, 0.871, 0.07], [2.41, 7.138, 5.176], [2.129, 6.479, 8.189], [6.65, 9.587, 5.569], [5.127, 0.63, 1.352], [9.121, 8.582, 9.125], [6.136, 5.232, 0.722]], "Ti": [[4.281, 1.165, 4.719], [10.057, 9.565, 1.427]]}}, "run_times": ["a learned potential's quench at 7 K/ps in LAMMPS, 4 melts to a run, 4 runs (401 atoms): 3,421 to 4,680 s each on 4 vCPUs (AMD EPYC).", "a learned potential's quench of 6 small cells in LAMMPS (80 atoms): 239 s on 4 vCPUs (AMD EPYC).", "r²SCAN relaxation, 6 runs (78 to 83 atoms): 37 to 66 s each on 16 vCPUs (AMD EPYC).", "r²SCAN single point, 6 runs (78 to 83 atoms): 8 to 14 s each on 16 vCPUs (AMD EPYC).", "HSE06 single point, 6 runs (78 to 83 atoms): 11 to 53 s each on 16 vCPUs (AMD EPYC, Intel Xeon)."]}